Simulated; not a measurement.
{"property": "nucleation of a metal on a surface: a small cluster, flat against heaped", "metal": "W", "atoms": 4, "substrate": "Rh(111)", "series": ["W clusters on Rh(111), by the number of atoms", "Clusters of 4 atoms on Rh(111), by the metal", "Clusters of 4 W atoms, by the substrate"], "slab": "The slab was cut from the bulk crystal, and its lowest 32 atoms are held. Its cell has 64 atoms.", "method": "Plane-wave PAW DFT, with a dipole correction, a 3×3 k-mesh and 0.15 eV of Gaussian smearing, from which the energies are extrapolated to none. PBEsol (cutoff 420 eV) chose the structures. r²SCAN+rVV10 (450 eV) and RPBE (420 eV) relaxed those again wherever they give a value, with no wider search. Each of these has its own lattice constant. In the DFT code each final energy had a search for lower electronic states with collinear spins, which doesn't try every magnetic order. There is no spin–orbit, zero-point or thermal term, and no vibrations were calculated. The free atom is in each method's lowest state, which needn't be the real atom's.", "search": "The learned potentials PET-MAD-S v1.6.0 and PET-OMat-S v1.0.0 (with D3) relaxed 200 random, grown and altered starts, and any that split or came within 4.3 Å of its periodic image was dropped. PBEsol at 420 eV on a 2×2 k-mesh shifted off Γ began to relax 10 of their low structures, and went on with 2, of which 2 had the full settings. A potential also chose some of the relaxations' steps, but every structure here ends on DFT's own forces (at most 0.06 eV/Å, or 0.08 in the other relaxed methods).", "definitions": "A cluster is heaped if an atom sits on top of others, or stands over 1.2 Å above one and clearly further from the slab, so an upright one counts. Any other is called flat, and can be tilted, puckered or even three-dimensional. Either may be a saddle. One under which a bond of the slab has parted counts apart, as reacted. Reactions, alloying and defects weren't searched for. But for their difference, the energies are of the lower of flat and heaped, and a positive binding is a gain.", "known_errors": "This method missed our own marks against measurements. In r²SCAN+rVV10, dimers' binding on metals had a median error of 47% (0.09 eV; always guessing the measured median gives 34%), too strong in 6 of 14, with the right sign in 10 of 11 changes over 0.1 eV. Lone atoms' binding, nearly all on metals, had a median error of 26% (0.53 eV; always guessing the measured median gives 15%), too strong in 21 of 26, with the right sign in 48 of 62 changes over 0.1 eV. Whether the flat cluster of six is the lower gave the observed wetting in 50 of 59 pairs, and wrongly said 'wets' in 9 and 'does not wet' in 0, while guessing that metals alone are wetted gets 50. No nitride, silica or passivated face was among these. A search of twice the effort from another seed, on 25 random pairs of this sort, ended over 0.1 eV lower for 8 of 129 structures and as much higher for 1 (by at most 1.2 eV, or 11% of that one's binding against free atoms). It found 6 forms that the first hadn't, and missed 3. With a denser mesh (and a metal one layer thicker) or a wider sheet, the binding per atom of 12 clusters of four against free atoms moved by at most 0.09 eV (2%). Heaped less flat moved by at most 0.11 eV (10% of its mean size), but for one case whose new search missed the lowest heap, by 2.0 eV.", "doubts": ["Some of these results are doubtful; see the notes after them."], "energies_eV": {"heaped less flat, for the whole cluster (positive if flat is lower)": {"PBEsol": 1.08, "r²SCAN+rVV10": 1.0, "RPBE": 0.65}, "binding per atom, against lone adatoms": {"PBEsol": 0.36, "r²SCAN+rVV10": 0.35, "RPBE": 0.28}, "binding of the last atom, against a lone adatom": {"PBEsol": 0.61, "r²SCAN+rVV10": 0.58, "RPBE": 0.45}, "energy per atom over the bulk metal": {"PBEsol": 1.52, "r²SCAN+rVV10": 1.63, "RPBE": 1.47}, "binding per atom, against free atoms": {"PBEsol": 7.62, "r²SCAN+rVV10": 6.72, "RPBE": 6.19}, "binding against two clusters, of 2 and 2 atoms": {"PBEsol": 1.9, "r²SCAN+rVV10": 1.79, "RPBE": 1.64}}, "agreement_on_the_sign": {"heaped less flat, for the whole cluster (positive if flat is lower)": "all 3 methods agree", "binding per atom, against lone adatoms": "all 3 methods agree"}, "structures_in_PBEsol": {"surface_cell_ang": [[10.69, 0.0], [5.35, 9.26]], "flat": {"shape": "planar", "raised_atoms": 0, "distances_between_neighbours_ang": [2.5, 2.5, 2.51, 2.51, 2.72], "each_atom's_nearest_in_the_slab_ang": ["Rh 2.52, Rh 2.58, Rh 2.60", "Rh 2.52, Rh 2.58, Rh 2.60", "Rh 2.48, Rh 2.48, Rh 2.69", "Rh 2.50, Rh 2.50, Rh 2.52"], "heights_over_the_clean_slab's_highest_atom_but_H_ang": [2.05, 2.05, 2.06, 2.01], "largest_move_of_a_slab_atom_but_H_ang": 0.12, "bader_charge_e": 1.59, "atoms'_Hirshfeld_moments_muB": [0.0, 0.0, 0.0, 0.0], "moment_of_the_cell_muB": 0.0, "work_function_eV": 4.12, "binding_within_the_cluster_lifted_off_and_frozen_eV": 15.14, "binding_of_that_frozen_cluster_to_the_slab_eV": 15.36, "distance_to_its_periodic_image_ang": 7.4, "atoms_from_its_middle_ang": ["W -1.36 0.00 0.01", "W 1.36 0.00 0.01", "W 0.00 -2.10 0.02", "W 0.00 2.10 -0.03"], "nearest_slab_atoms_ang": ["Rh 1.39 -1.66 -1.99", "Rh -1.39 -1.66 -1.99", "Rh -1.37 2.99 -1.92", "Rh 1.37 2.99 -1.92", "Rh 0.00 0.65 -2.09", "Rh 2.76 0.69 -1.97", "Rh -2.76 0.69 -1.97", "Rh 0.00 -3.97 -1.92"]}, "heaped": {"shape": "three-dimensional", "raised_atoms": 1, "distances_between_neighbours_ang": [2.45, 2.45, 2.45, 2.81, 2.81, 2.82], "each_atom's_nearest_in_the_slab_ang": ["Rh 2.44, Rh 2.44, Rh 2.44", "Rh 2.44, Rh 2.44, Rh 2.44", "Rh 2.44, Rh 2.44, Rh 2.44", "Rh 3.99"], "heights_over_the_clean_slab's_highest_atom_but_H_ang": [1.92, 1.92, 1.92, 3.75], "largest_move_of_a_slab_atom_but_H_ang": 0.14, "bader_charge_e": 1.7, "atoms'_Hirshfeld_moments_muB": [0.0, 0.0, 0.0, 0.0], "moment_of_the_cell_muB": 0.0, "work_function_eV": 3.94, "binding_within_the_cluster_lifted_off_and_frozen_eV": 15.09, "binding_of_that_frozen_cluster_to_the_slab_eV": 14.32, "distance_to_its_periodic_image_ang": 7.9, "atoms_from_its_middle_ang": ["W -1.41 0.81 -0.46", "W 1.41 0.81 -0.46", "W 0.00 -1.63 -0.46", "W 0.00 0.00 1.37"], "nearest_slab_atoms_ang": ["Rh -1.41 -0.81 -2.27", "Rh 0.00 1.63 -2.27", "Rh 1.41 -0.82 -2.27", "Rh 2.78 1.60 -2.32", "Rh -2.78 1.61 -2.32", "Rh 0.00 -3.21 -2.32"]}}, "lone_adatom": {"binding_against_the_free_atom_eV": {"PBEsol": 7.27, "r²SCAN+rVV10": 6.37, "RPBE": 5.91}, "in_PBEsol": {"each_atom's_nearest_in_the_slab_ang": ["Rh 2.28, Rh 2.28, Rh 2.29"], "heights_over_the_clean_slab's_highest_atom_but_H_ang": [1.66], "largest_move_of_a_slab_atom_but_H_ang": 0.17, "bader_charge_e": 0.74, "atoms'_Hirshfeld_moments_muB": [0.0], "moment_of_the_cell_muB": 0.0, "work_function_eV": 4.52}}, "free_atom's_unpaired_electrons": {"PBEsol": 6.0, "r²SCAN+rVV10": 6.0, "RPBE": 6.0}, "bulk_metal_cohesive_energy_eV": {"PBEsol": 9.14, "r²SCAN+rVV10": 8.35, "RPBE": 7.65}, "clean_slab_in_PBEsol": {"work_function_eV": 5.29}, "other_runs": "Those of the lone adatom, the clean slab and the other references are in this pair's record of two atoms, and each smaller cluster's in its own.", "notes_on_the_results": {"doubts": ["The clean slab is magnetic in r²SCAN+rVV10, which may be an artefact, and the energies there include whatever of that magnetism the metal quenches."]}, "run_times": ["search for a cluster's structures on the learned potential PET-MAD-S v1.6.0 (68 atoms): 471 s on 8 vCPUs (AMD EPYC).", "search for a cluster's structures on the learned potential PET-OMat-S v1.0.0 (68 atoms): 345 s on 8 vCPUs (AMD EPYC).", "PBEsol points of a first look at a cluster (first steps chosen on PET-MAD-S v1.6.0, corrected to them), in the DFT code, 6 runs (68 atoms): 167 to 606 s each on 8 vCPUs (AMD EPYC, AMD EPYC 9755, Intel Xeon).", "PBEsol points of a first look at a cluster (first steps chosen on PET-OMat-S v1.0.0, corrected to them), in the DFT code, 4 runs (68 atoms): 271 to 509 s each on 8 vCPUs (AMD EPYC 9755, Intel Xeon).", "PBEsol points that relax a cluster, with the search for lower states (first steps chosen on PET-MAD-S v1.6.0, corrected to them), in the DFT code, 2 runs (68 atoms): 472 to 1,373 s each on 16 vCPUs (Intel Xeon, Intel Xeon 6975P-C).", "r²SCAN+rVV10 points that relax a cluster, with the search for lower states (first steps chosen on PET-MAD-S v1.6.0, corrected to them), in the DFT code, 2 runs (68 atoms): 562 to 850 s each on 16 vCPUs (AMD EPYC).", "RPBE points that relax a cluster, with the search for lower states (first steps chosen on PET-MAD-S v1.6.0, corrected to them), in the DFT code, 2 runs (68 atoms): 469 to 1,039 s each on 16 vCPUs (AMD EPYC, Intel Xeon).", "PBEsol single points of a cluster lifted off its slab, with the search for lower states, in the DFT code, 2 runs (4 atoms): 57 to 102 s each on 8 vCPUs (AMD EPYC 9755)."]}